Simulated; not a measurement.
{"formula": "LuGaTeO6", "space_group": "P312", "property": "orbital make-up of the electronic states", "method": {"name": "r²SCAN, with Löwdin's projections of the states", "program": "our DFT code", "known_error": "In our tests on 61 crystals, our DFT code and VASP agreed within 0.05 eV on a centre and 1 point on a share nine times in ten, but another choice of orbitals often changes a share by 10 to 60% of itself, and typically moves a centre by 0.1 eV, or by 0.3 for an early metal's d and 0.7 for a metal's p."}, "notes": ["Our DFT code projects the states on free atoms' orbitals, made orthogonal by Löwdin's method, and our own script averages over energy, so counts and shares are approximate.", "A shell's centre is the mean energy of the middle 80% of its filled states, over all its element's atoms, and its marks are the means around their 10% and 90% points. Its count includes its share of the bonds, so a formally empty shell has one too.", "What a shell has below the lowest energy that is counted, as in the 2s bands of N, O and F, is left out, so its count can be short.", "Energies are from the valence-band top, and states are counted down to −12 eV, or −17 for Ga 4s and Te 5s. A shell may have gaps between its marks, so its centre is a mean and needn't be a level. Weight in a distant band can pull a mark far out, and the centre too.", "The shares of the highest filled and the lowest empty state are means over any states that are degenerate with them. Those within 0.3 eV can differ, since a flatter band nearby can outweigh that state.", "The rest of the states lies in shells that aren't named, such as most elements' outer s, or in no orbital, as between the atoms. At the lowest empty state it is so large that the named shells are a poor description. Most metals' empty p shells aren't projected on, so their neighbours' counts and shares take in part of that weight.", "The d shell of Lu is wide enough to take in part of the neighbours' states, so its weight in the filled states can be too high.", "r²SCAN puts Lu's filled 4f levels too high, so their centre is too shallow, and their share of the highest filled states can be too high.", "These states are calculated without spin–orbit coupling, which would split Lu 4f and Te 5p.", "The remaining notes are on the crystal's structure and ground state.", "The gap in r²SCAN is typically 20 to 30% too narrow, by our tests."], "values": {"filled_shells": {"Lu 5d": {"electrons_per_atom": 1.1, "centre_eV": -2.76, "lower_mark_eV": -5.5, "upper_mark_eV": -0.8}, "Lu 4f": {"electrons_per_atom": 14.0, "centre_eV": -1.67, "lower_mark_eV": -2.0, "upper_mark_eV": -1.2}, "Ga 4s": {"electrons_per_atom": 0.5, "centre_eV": -5.38, "lower_mark_eV": -7.2, "upper_mark_eV": -4.5}, "Ga 4p": {"electrons_per_atom": 0.7, "centre_eV": -3.45, "lower_mark_eV": -5.3, "upper_mark_eV": -1.7}, "Te 5s": {"electrons_per_atom": 0.7, "centre_eV": -8.95, "lower_mark_eV": -9.3, "upper_mark_eV": -8.5}, "Te 5p": {"electrons_per_atom": 1.2, "centre_eV": -5.0, "lower_mark_eV": -5.5, "upper_mark_eV": -3.4}, "O 2p": {"electrons_per_atom": 5.0, "centre_eV": -2.14, "lower_mark_eV": -5.3, "upper_mark_eV": -0.3}}, "shares_within_0.3_eV_of_the_valence_band_top_percent": {"O 2p": 94, "Lu 4f": 3, "Lu 5d": 1, "the rest": 2}, "shares_within_0.3_eV_of_the_conduction_band_bottom_percent": {"O 2p": 30, "Te 5s": 25, "Ga 4s": 6, "Lu 5d": 1, "the rest": 37}, "shares_of_the_highest_filled_state_percent": {"O 2p": 95, "Lu 4f": 3, "the rest": 1}, "shares_of_the_lowest_empty_state_percent": {"O 2p": 26, "Te 5s": 24, "Ga 4s": 7, "Lu 5d": 1, "the rest": 42}}, "structure": {"cell": {"a": 5.082, "c": 4.784}, "sites": [["Lu", "1a", 0, 0, 0], ["Ga", "1d", "1/3", "2/3", 0.5], ["Te", "1f", "2/3", "1/3", 0.5], ["O", "6l", 0.3625, 0.0082, 0.2766]], "relaxed_in": "r²SCAN", "starting_structure": "a guess, made by putting other elements into another crystal's structure, and relaxing or resizing it with learned potentials"}, "ground_state": {"method": "r²SCAN", "program": "our DFT code", "energy_above_hull_meV_per_atom": 0, "magnetic_order": "none"}, "run_times": {"this_property": ["Our DFT code, r²SCAN single point with density of states (9 atoms, 6×6×6 k-mesh, 2,028-point k-mesh for the density of states): 9 s on 16 vCPUs (AMD EPYC)."]}}